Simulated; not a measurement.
{"title": "Electromigration barriers: the Ti antisite with a vacancy in Al3Ti", "crystal": {"formula": "Al3Ti", "structure": "D022", "space group": "I4/mmm (139)", "r²SCAN conventional cell's edges in Å, and its angles": [3.825, 3.825, 8.561, 90.0, 90.0, 90.0]}, "method": "Plane-wave PAW DFT in our DFT code, in a periodic cell of 108 sites, at the perfect crystal's lattice at 0 K, with no spin–orbit coupling or zero-point energy. The learned potential PET-MAD proposed the starting structures, and gives none of the values. Structures and vibrations are r²SCAN's, without spin, with 0.25 eV of Gaussian smearing and k-points about 0.24 Å⁻¹ apart. Energies are single points on an interpolated mesh that is three times as fine, extrapolated from 0.15 eV of smearing to none, each with a search for lower electronic and magnetic states at 0.39 Å⁻¹. PBEsol and RPBE take those structures, scaled to their own volumes of the crystal. The smooth cutoff's middle is 360 eV in r²SCAN and 360 eV in the others. Each energy is corrected to zero pressure, by r²SCAN's stress and bulk modulus. The vibrations of the saddle of hop 10 were run separately, in 8 minutes on an H100, and aren't among its listed runs.", "lab_check": "This method missed its lab check. The main method differed from the measured values of 12 energies of vacancies' formation and migration by 12% on average; 5 elements' activation energies of self-diffusion by 3% on average; 5 elements' diffusion coefficients at high temperatures by a factor of 6.9 on average (all too low); 7 tracers' activation energies in compounds by 27% on average (5 too high); and 4 tracers' diffusion coefficients in compounds by a factor of 110 on average (all too low). Those are in Al, Co, Cu, Mo, MoSi2, Ni2Si, Ni3Al, NiAl, TiAl and W, and we found no firm value for Ru, Rh or Ir. Only the compounds' tracers were outside our limits. Compounds were taken as exactly stoichiometric, though a slight excess of one element can move their energies by more than these misses.", "our_tests": "In r²SCAN, in five or six crystals of high symmetry, cells of over twice the size moved 24 single defects' formation energies by 2% on average (0.13 eV at most), and 10 vacancies' barriers by 2% (0.08 eV). One of those cells' 9 searches for an interstitial missed its lowest form, by 0.2 eV. Denser k-points moved such energies by under 1% on average, and prefactors by up to threefold. A second search, on another potential, repeated 20 of 20 defects' barriers, and VASP's single points differed on 13 by under 1% on average (0.04 eV at most). A search can still miss a lower form or route. ", "about": "As this defect travels it carries 2 Al atoms the other way and 1 Ti atom with it. A migration barrier is the highest saddle of the lowest route found on which the defect advances without end, over the lowest form that has the same atoms, which needn't lie on that route. How much it carries depends on its number too, so the activation energy adds its formation energy, with atoms taken from or given to the bulk. That is an effective energy at 300 °C, with the chemical potentials that the bulk's single defects set at the exact composition. Rates are from classical harmonic transition-state theory, with the forms in equilibrium with each other, and are poor for barriers under about 0.15 eV. All methods use r²SCAN's vibrations of all the free atoms, in which any mode under 1.0 THz counts as that, but for a saddle's unstable one. Diffusion is that of a walk on the listed hops. A hop with no prefactor of its own takes that of r²SCAN's limiting one, and a form with no vibrations of its own takes the entropy of r²SCAN's lowest. The walk's count of parallel paths can be threefold off. The temperatures stand for a working chip, an accelerated test and the hottest step in making its wiring, at zero pressure. The current's force isn't calculated here. Lengths are in Å, volumes in Å³, charges in e and moments in μB. Bader charges are rough, and are left out where the program found their basins unstable. In r²SCAN the Ti antisite with a vacancy rests at 0 K as Ti vacancy and 2 × Ti on Al's site, which is 0.28 eV lower, and its barrier counts from there.", "search": {"about": "The potential tried hops of near atoms of either element into an empty site, and of two in a chain where one alone fell back. The defect had to stay within about 5 Å across, with at most three further misplaced atoms or empty sites. It sought no saddle over 7 eV. r²SCAN screened the likely hops by single points, and refined the lowest routes by climbing-image elastic bands.", "on the potential": {"forms": 95, "elastic bands": 156}, "in r²SCAN": {"single points": 41, "relaxations": 11, "elastic bands": 10}}, "effective formation energy of its lowest form, eV": {"r²SCAN": 3.3, "PBEsol": 3.21, "RPBE": 2.97, "spread": "0.33 eV, or 11% of their mean size"}, "binding energy of form 1 against its parts far apart (Ti vacancy and 2 × Ti on Al's site), in eV, positive if bound": {"r²SCAN": 0.87, "PBEsol": 0.81, "RPBE": 0.8}, "supercell": [[-11.474, 0.0, 0.0], [0.0, 11.474, 0.0], [5.737, -5.737, -12.8422]], "perfect crystal, in r²SCAN": {"Al": {"mean Bader charge": -0.3, "mean Bader volume": 16.83}, "Ti": {"mean Bader charge": 0.89, "mean Bader volume": 12.22}}, "forms, with energies over each method's lowest": [{"form": 1, "energy, eV": {"r²SCAN": 0.0, "PBEsol": 0.0, "RPBE": 0.0}, "in r²SCAN": {"parts": [{"part": "Ti vacancy", "neighbours": {"Al": "2 at 2.49, 2 at 2.87, 6 at 2.93", "Ti": "2 at 2.52"}, "neighbours in the perfect cell": {"Al": "4 at 2.70, 8 at 2.87"}, "neighbours' mean Bader charges": {"Al": -0.39, "Ti": 0.83}}, {"part": "Ti on Al's site", "site's multiplicity and symmetry": "2, 4/mmm", "neighbours": {"Ti": "2 at 2.77, 1 at 2.90", "Al": "2 at 2.79, 2 at 2.82, 2 at 2.93, 2 at 2.95"}, "Bader charge": 0.83, "Bader volume": 13.8, "moment": 0.4}, {"part": "Ti on Al's site", "site's multiplicity and symmetry": "2, 4/mmm", "neighbours": {"Ti": "2 at 2.77, 1 at 2.90", "Al": "2 at 2.79, 2 at 2.82, 2 at 2.93, 2 at 2.95"}, "Bader charge": 0.83, "Bader volume": 13.8, "moment": 0.4}], "the parts' distances from each other, from an antisite's lattice site": [2.7, 2.7, 3.82], "structure": {"elements, in order": "Al79Ti28", "positions": [[-3.8755, -1.8808, -6.4462], [-1.9123, 7.6362, -6.4151], [0.0509, -1.8808, -6.4463], [1.9154, 7.6506, -6.3798], [-7.6492, 7.6395, -4.2807], [-7.6493, -1.9036, -6.4305], [-5.7401, 7.6506, -6.3799], [-5.7473, 9.5634, -0.0095], [-5.7506, 0.0218, -2.1363], [-3.8755, 9.5933, -2.1152], [-3.6828, -0.1612, -4.2808], [-3.8353, 1.9035, -6.4212], [-1.9123, 0.0539, -6.4519], [-1.9123, 9.5648, -0.0048], [-1.9123, 0.054, -2.1095], [0.051, 9.5933, -2.1152], [-0.1418, -0.1614, -4.2807], [0.0107, 1.9034, -6.4213], [1.926, 0.0217, -6.4251], [-9.5512, 9.5634, -0.0095], [-9.5479, 0.0218, -2.1363], [-7.6493, 9.5705, -2.1309], [-7.6493, 0.0276, -4.2807], [-7.6493, 1.9167, -6.428], [-5.7506, 0.0217, -6.4251], [-1.9123, 5.7326, -8.5299], [-1.9124, -3.8228, -10.6824], [-0.0023, 5.7357, -10.6905], [-5.7331, 1.9131, 0.0145], [-5.7364, 3.8143, -2.1391], [-3.8353, 1.9036, -2.1403], [-3.8304, 3.7875, -4.2811], [-3.8296, 5.7212, -6.3774], [-1.9123, 3.795, -6.4271], [1.9108, 5.7415, -8.5426], [1.9142, -3.8235, -10.693], [3.8247, 5.7359, -10.6971], [-1.9123, 1.9197, -0.0021], [-1.9123, 3.795, -2.1346], [0.0107, 1.9037, -2.1403], [0.0058, 3.7875, -4.2815], [0.005, 5.7213, -6.3774], [1.9119, 3.8143, -6.4224], [-5.7354, 5.7414, -8.5426], [-5.7388, -3.8235, -10.6931], [-3.8224, 5.7357, -10.6905], [-9.5655, 1.9131, 0.0145], [-9.5622, 3.8143, -2.1392], [-7.6493, 1.9167, -2.1334], [-7.6494, 3.8062, -4.2807], [-7.6493, 5.731, -6.4161], [-5.7365, 3.8143, -6.4223], [-1.9123, -1.9092, -8.5565], [-1.9123, -0.0011, -10.7066], [-0.0003, -1.9113, -10.695], [-5.7354, 5.7414, -0.0188], [-5.7401, 7.6506, -2.1816], [-3.8296, 5.7211, -2.1841], [1.9227, -1.9106, -8.552], [1.9146, -0.0013, -10.7132], [3.8247, -1.9106, -10.7046], [-1.9123, 5.7325, -0.0314], [-1.9124, 7.6362, -2.1463], [0.0049, 5.721, -2.1842], [-5.7473, -1.9106, -8.5519], [-5.7393, -0.0013, -10.7131], [-3.8243, -1.9112, -10.695], [-9.5632, 5.7414, -0.0187], [-9.5584, 7.6506, -2.1816], [-7.6493, 5.7309, -2.1452], [-1.9123, 1.9196, -8.5594], [-1.9123, 3.8265, -10.699], [-0.0018, 1.9135, -10.7106], [1.9085, 1.913, -8.5759], [1.9127, 3.8257, -10.7085], [3.8247, 1.9141, -10.7212], [-5.7331, 1.913, -8.5758], [-5.7373, 3.8257, -10.7085], [-3.8228, 1.9135, -10.7106], [-3.8173, -3.8203, -8.5171], [-0.0074, -3.8204, -8.5171], [3.8247, -3.8286, -8.5457], [-5.7882, -1.8682, -4.2807], [-3.8244, -0.0074, -8.5521], [-0.128, -3.6845, -4.2807], [-0.0003, -0.0073, -8.5521], [1.9637, -1.8682, -4.2807], [3.8247, 0.0116, -8.5824], [-7.6493, 0.0116, 0.021], [-5.7098, 1.8717, -4.2808], [-3.8295, 3.8296, -8.5623], [-3.8243, -0.0074, -0.0094], [-1.9123, 1.8946, -4.2807], [0.0048, 3.8296, -8.5624], [-0.0003, -0.0074, -0.0094], [1.8852, 1.8716, -4.2808], [3.8247, 3.8249, -8.5686], [-7.6493, 3.8248, 0.0073], [-5.7332, 5.7232, -4.2807], [-3.8295, 3.8296, 0.001], [-1.9123, 5.6636, -4.2807], [0.0049, 3.8296, 0.0009], [1.9084, 5.7234, -4.2807], [-7.6493, 7.6454, -0.0158], [-3.8172, 7.6536, -0.0444], [-0.0074, 7.6536, -0.0445], [-3.6969, 7.7892, -4.2807]]}}}, {"form": 2, "energy, eV": {"r²SCAN": 0.13, "PBEsol": 0.15, "RPBE": 0.15}, "in r²SCAN": {"parts": ["Ti vacancy", {"part": "Ti on Al's site", "site's multiplicity and symmetry": "2, 4/mmm", "moment": -0.49}, {"part": "Ti on Al's site", "site's multiplicity and symmetry": "2, 4/mmm", "moment": 0.49}], "the parts' distances from each other, from an antisite's lattice site": [2.7, 2.7, 5.41]}}, {"form": 3, "energy, eV": {"r²SCAN": 0.28, "PBEsol": 0.3, "RPBE": 0.25}, "in r²SCAN": {"parts": [{"part": "Al vacancy", "site's multiplicity and symmetry": "2, 4/mmm"}, {"part": "Ti on Al's site", "site's multiplicity and symmetry": "2, 4/mmm", "moment": 0.63}], "the parts' distances from each other, from an antisite's lattice site": [3.82]}}, {"form": 4, "energy, eV": {"r²SCAN": 0.3, "PBEsol": 0.39, "RPBE": 0.32}, "in r²SCAN": {"parts": [{"part": "Al vacancy", "site's multiplicity and symmetry": "2, 4/mmm"}, {"part": "Ti on Al's site", "site's multiplicity and symmetry": "2, 4/mmm", "moment": 0.62}], "the parts' distances from each other, from an antisite's lattice site": [5.41]}}, {"form": 5, "energy, eV": {"r²SCAN": 0.66, "PBEsol": 0.63, "RPBE": 0.62}, "in r²SCAN": {"parts": [{"part": "Al vacancy", "site's multiplicity and symmetry": "4, -4m2"}, {"part": "Ti on Al's site", "site's multiplicity and symmetry": "2, 4/mmm", "moment": 0.52}], "the parts' distances from each other, from an antisite's lattice site": [4.78]}}, {"form": 6, "energy, eV": {"r²SCAN": 0.74, "PBEsol": 0.7, "RPBE": 0.7}, "in r²SCAN": {"parts": [{"part": "Al vacancy", "site's multiplicity and symmetry": "4, -4m2"}, {"part": "Ti on Al's site", "site's multiplicity and symmetry": "2, 4/mmm", "moment": 0.72}], "the parts' distances from each other, from an antisite's lattice site": [2.87]}}, {"form": 7, "energy, eV": {"r²SCAN": 0.84, "PBEsol": 0.85, "RPBE": 0.78}, "in r²SCAN": {"parts": [{"part": "Al vacancy", "site's multiplicity and symmetry": "2, 4/mmm"}, {"part": "Ti on Al's site", "site's multiplicity and symmetry": "4, -4m2", "moment": 0.62}], "the parts' distances from each other, from an antisite's lattice site": [2.87]}}, {"form": 8, "energy, eV": {"r²SCAN": 0.87, "PBEsol": 0.8, "RPBE": 0.8}, "in r²SCAN": {"parts": [{"part": "Al vacancy", "site's multiplicity and symmetry": "4, -4m2"}, {"part": "Ti on Al's site", "site's multiplicity and symmetry": "4, -4m2", "moment": 0.64}], "the parts' distances from each other, from an antisite's lattice site": [2.7], "other atoms far off any site, with that distance": [["Ti", 0.62]]}}, {"form": 9, "energy, eV": {"r²SCAN": 0.91, "PBEsol": 0.88, "RPBE": 0.8}, "in r²SCAN": {"parts": [{"part": "Al vacancy", "site's multiplicity and symmetry": "2, 4/mmm"}, {"part": "Ti on Al's site", "site's multiplicity and symmetry": "4, -4m2", "moment": 0.17}], "the parts' distances from each other, from an antisite's lattice site": [4.78]}}, {"form": 10, "energy, eV": {"r²SCAN": 1.08, "PBEsol": 1.0, "RPBE": 0.96}, "in r²SCAN": {"parts": ["Ti vacancy", {"part": "Ti on Al's site", "site's multiplicity and symmetry": "4, -4m2"}, {"part": "Ti on Al's site", "site's multiplicity and symmetry": "2, 4/mmm"}], "the parts' distances from each other, from an antisite's lattice site": [2.87, 2.7, 4.78]}}, {"form": 11, "energy, eV": {"r²SCAN": 1.1, "PBEsol": 1.01, "RPBE": 0.97}, "in r²SCAN": {"parts": [{"part": "Al vacancy", "site's multiplicity and symmetry": "4, -4m2"}, {"part": "Ti on Al's site", "site's multiplicity and symmetry": "4, -4m2"}], "the parts' distances from each other, from an antisite's lattice site": [3.82]}}], "hops, with energies likewise": [{"hop": 1, "from form": 3, "to form": 1, "moves": ["Ti goes 2.53 Å along about ⟨1-10⟩, from Ti's site to Al's site"], "saddle, eV": {"r²SCAN": 1.28, "PBEsol": 1.22, "RPBE": 1.13}}, {"hop": 2, "from form": 6, "to form": 6, "moves": ["Al goes 2.61 Å along about ⟨110⟩, from Al's site to Al's site"], "saddle, eV": {"r²SCAN": 1.41, "PBEsol": 1.21, "RPBE": 1.21}}, {"hop": 3, "from form": 3, "to form": 6, "moves": ["Al goes 2.71 Å along about ⟨201⟩, from Al's site to Al's site"], "saddle, eV": {"r²SCAN": 1.57, "PBEsol": 1.45, "RPBE": 1.37}, "r²SCAN Vineyard prefactor from form 1, THz": 9.4}, {"hop": 4, "from form": 11, "to form": 8, "moves": ["Al goes 2.47 Å along about ⟨110⟩, from Al's site to Al's site"], "saddle, eV": {"r²SCAN": 1.59, "PBEsol": 1.4, "RPBE": 1.36}}, {"hop": 5, "from form": 5, "to form": 4, "moves": ["Al goes 2.83 Å along about ⟨021⟩, from Al's site to Al's site"], "saddle, eV": {"r²SCAN": 1.74, "PBEsol": 1.63, "RPBE": 1.55}}, {"hop": 6, "from form": 7, "to form": 6, "moves": ["Ti goes 2.73 Å along about ⟨02-1⟩, from Al's site to Al's site"], "saddle, eV": {"r²SCAN": 1.67, "PBEsol": 1.62, "RPBE": 1.55}}, {"hop": 7, "from form": 9, "to form": 8, "moves": ["Al goes 2.81 Å along about ⟨201⟩, from Al's site to Al's site"], "saddle, eV": {"r²SCAN": 1.94, "PBEsol": 1.8, "RPBE": 1.71}}, {"hop": 8, "from form": 7, "to form": 11, "moves": ["Al goes 2.76 Å along about ⟨021⟩, from Al's site to Al's site"], "saddle, eV": {"r²SCAN": 2.04, "PBEsol": 1.89, "RPBE": 1.79}, "r²SCAN Vineyard prefactor from form 1, THz": 14.0}, {"hop": 9, "from form": 10, "to form": 9, "moves": ["Ti goes 2.48 Å along about ⟨110⟩, from Al's site to Ti's site"], "saddle, eV": {"r²SCAN": 2.1, "PBEsol": 1.96, "RPBE": 1.83}}, {"hop": 10, "from form": 5, "to form": 10, "moves": ["Ti goes 2.76 Å along about ⟨20-1⟩, from Ti's site to Al's site"], "saddle, eV": {"r²SCAN": 2.15, "PBEsol": 2.0, "RPBE": 1.92}, "r²SCAN Vineyard prefactor from form 1, THz": 34.0}], "directions": {"in the basal plane": {"the hops in one period of r²SCAN's route, each in some orientation and sense": [3, 2, 2, 3, 1, 1], "limiting hop": {"r²SCAN": 3, "PBEsol": 3, "RPBE": 3}, "migration barrier, eV": {"r²SCAN": 1.57, "PBEsol": 1.45, "RPBE": 1.37, "spread": "0.20 eV, or 14% of their mean size"}, "each method's limiting saddle over the plain Ti antisite with a vacancy, eV": {"r²SCAN": 1.29, "PBEsol": 1.15, "RPBE": 1.12}, "activation energy, with its formation, eV": {"r²SCAN": 4.87, "PBEsol": 4.65, "RPBE": 4.33, "spread": "0.53 eV, or 12% of their mean size"}, "r²SCAN migration volume": 4.6, "rates": {"r²SCAN unstable mode, i THz": 4.7, "r²SCAN Vineyard prefactor from form 1, in the fixed cell, THz": 9.4, "prefactor with thermal expansion, as used, THz": 35.0, "log10 of the passages over one such saddle each way, per second, over the number of defects in the lowest form": {"100 °C": {"r²SCAN": -7.6, "PBEsol": -6.0, "RPBE": -4.9, "spread": 2.7}, "300 °C": {"r²SCAN": -0.3, "PBEsol": 0.8, "RPBE": 1.5, "spread": 1.8}, "400 °C": {"r²SCAN": 1.8, "PBEsol": 2.7, "RPBE": 3.3, "spread": 1.5}}}, "log10 of the defect's own diffusion coefficient at 300 °C, in cm²/s": {"r²SCAN": -15.7, "PBEsol": -14.6, "RPBE": -13.9}, "limiting saddle, in r²SCAN": {"moving atoms": [{"element": "Al", "off the straight line": 0.14, "neighbours": {"Al": "2 at 2.49, 1 at 2.84", "Ti": "2 at 2.62, 1 at 3.14"}}], "structure": {"elements, in order": "Al79Ti28", "positions": [[-3.7488, -1.9401, -6.3844], [-0.7937, 7.6493, -5.3849], [0.0204, -1.7382, -6.4818], [1.8562, 7.6494, -6.4193], [-7.6995, 7.6494, -4.2857], [-7.6699, -1.921, -6.4202], [-5.7098, 7.6494, -6.3831], [-5.7434, 9.5599, -0.0168], [-5.7558, 0.0001, -2.1307], [-3.8157, 9.5732, -2.1643], [-3.8664, 0.0314, -4.2783], [-3.8667, 1.9124, -6.4333], [-1.9398, 0.0581, -6.4236], [-1.911, 9.5635, -0.029], [-1.9176, 0.0449, -2.1141], [0.0017, 9.589, -2.1516], [0.0286, 0.0447, -4.2611], [0.0179, 1.9124, -6.4301], [1.948, 0.0337, -6.426], [-9.5699, 9.5579, -0.0125], [-9.5574, 0.0074, -2.1281], [-7.6722, 9.5527, -2.1414], [-7.6652, -0.0069, -4.277], [-7.6178, 1.9124, -6.4296], [-5.7311, -0.027, -6.4232], [-1.9039, 5.751, -8.513], [-1.9074, -3.8246, -10.6724], [-0.0023, 5.7358, -10.6944], [-5.7441, 1.9123, 0.0128], [-5.7557, 3.8247, -2.1307], [-3.8539, 1.9123, -2.1218], [-3.8664, 3.7934, -4.2783], [-3.7488, 5.7649, -6.3844], [-1.9398, 3.7666, -6.4237], [1.9183, 5.727, -8.5715], [1.911, -3.8247, -10.6965], [3.8244, 5.7322, -10.7005], [-1.9213, 1.9124, 0.0148], [-1.9176, 3.7798, -2.1142], [0.0203, 1.9124, -2.1153], [0.0286, 3.78, -4.2611], [0.0204, 5.5629, -6.4819], [1.948, 3.7911, -6.426], [-5.7359, 5.7396, -8.5358], [-5.7458, -3.8246, -10.6937], [-3.8255, 5.7419, -10.6846], [-9.5559, 1.9124, 0.0258], [-9.5574, 3.8174, -2.1281], [-7.6566, 1.9124, -2.1275], [-7.6652, 3.8316, -4.277], [-7.6699, 5.7458, -6.4202], [-5.7311, 3.8518, -6.4232], [-1.9038, -1.9263, -8.513], [-1.9198, -0.0059, -10.6997], [-0.0023, -1.9111, -10.6944], [-5.7434, 5.7388, -0.0168], [-5.7423, 7.6494, -2.1776], [-3.8157, 5.7255, -2.1643], [1.9183, -1.9023, -8.5715], [1.914, 0.0046, -10.7196], [3.8244, -1.9075, -10.7005], [-1.911, 5.7351, -0.029], [-1.8537, 7.6493, -2.2171], [0.0018, 5.7097, -2.1516], [-5.7359, -1.9149, -8.5358], [-5.7373, -0.0025, -10.7061], [-3.8255, -1.9172, -10.6846], [-9.5699, 5.7408, -0.0125], [-9.6048, 7.6493, -2.162], [-7.6722, 5.746, -2.1414], [-1.9289, 1.9124, -8.5696], [-1.9198, 3.8306, -10.6997], [-0.0072, 1.9124, -10.7194], [1.9245, 1.9124, -8.5884], [1.914, 3.8201, -10.7196], [3.8286, 1.9123, -10.7233], [-5.7339, 1.9124, -8.5736], [-5.7373, 3.8272, -10.7061], [-3.8281, 1.9124, -10.7102], [-3.8327, -3.8246, -8.534], [0.0164, -3.8246, -8.5305], [3.824, -3.8246, -8.5454], [-5.7743, -1.8926, -4.2768], [-3.8299, -0.0094, -8.554], [-1.8933, -1.741, -4.2464], [-0.0007, 0.0209, -8.5799], [1.8615, -1.9233, -4.293], [3.8311, 0.0026, -8.5688], [-7.6535, -0.0008, 0.0093], [-5.7696, 1.9124, -4.2754], [-3.8299, 3.8341, -8.5541], [-3.8344, -0.005, -0.002], [-1.924, 1.9124, -4.2715], [-0.0007, 3.8038, -8.5799], [0.0043, 0.0077, 0.0142], [1.9362, 1.9124, -4.2761], [3.8311, 3.8221, -8.5688], [-7.6535, 3.8255, 0.0093], [-5.7743, 5.7173, -4.2769], [-3.8344, 3.8296, -0.002], [-1.8933, 5.5658, -4.2463], [0.0043, 3.817, 0.0142], [1.8615, 5.748, -4.293], [-7.6533, 7.6493, -0.0131], [-3.8261, 7.6493, -0.0276], [-0.0149, 7.6493, -0.0289], [-3.739, 7.6493, -4.2891]]}}}, "along c": {"the hops in one period of r²SCAN's route, each in some orientation and sense": [8, 4, 4, 8, 6, 3, 3, 2, 6], "limiting hop": {"r²SCAN": 8, "PBEsol": 8, "RPBE": 8}, "migration barrier, eV": {"r²SCAN": 2.04, "PBEsol": 1.89, "RPBE": 1.79, "spread": "0.25 eV, or 13% of their mean size"}, "form 1 isn't on this route, whose barrier from its own lowest form is, in eV": {"r²SCAN": 1.76, "PBEsol": 1.59, "RPBE": 1.55}, "activation energy, with its formation, eV": {"r²SCAN": 5.34, "PBEsol": 5.09, "RPBE": 4.76, "spread": "0.58 eV, or 11% of their mean size"}, "r²SCAN migration volume": 5.8, "rates": {"r²SCAN unstable mode, i THz": 4.8, "r²SCAN Vineyard prefactor from form 1, in the fixed cell, THz": 14.0, "prefactor with thermal expansion, as used, THz": 75.0, "log10 of the passages over one such saddle each way, per second, over the number of defects in the lowest form": {"100 °C": {"r²SCAN": -13.7, "PBEsol": -11.6, "RPBE": -10.3, "spread": 3.4}, "300 °C": {"r²SCAN": -4.1, "PBEsol": -2.7, "RPBE": -1.9, "spread": 2.2}, "400 °C": {"r²SCAN": -1.4, "PBEsol": -0.3, "RPBE": 0.5, "spread": 1.9}}}, "log10 of the defect's own diffusion coefficient at 300 °C, in cm²/s": {"r²SCAN": -19.1, "PBEsol": -17.7, "RPBE": -16.9}, "limiting saddle, in r²SCAN": {"moving atoms": [{"element": "Al", "off the straight line": 0.15, "neighbours": {"Al": "2 at 2.48, 1 at 3.13", "Ti": "2 at 2.63, 1 at 2.80"}}], "structure": {"elements, in order": "Al79Ti28", "positions": [[-1.7276, 7.6538, -6.4867], [0.0294, 7.6495, -4.2622], [0.0319, -1.8739, -6.4308], [1.9124, 7.6503, -6.4233], [-7.6786, 7.6496, -4.2622], [-7.6812, -1.8739, -6.4308], [-5.9219, 7.6538, -6.4866], [-5.7364, 9.5546, -0.0163], [-5.7146, -0.003, -2.1505], [-3.8246, 9.5262, -2.163], [-3.8247, -0.0294, -4.3153], [-3.8247, 1.9467, -6.4126], [-1.924, -0.0076, -6.4141], [-1.9129, 9.5546, -0.0164], [-1.9347, -0.0031, -2.1505], [-0.005, 9.5648, -2.1448], [-0.0186, 0.0105, -4.2877], [-0.0399, 1.9274, -6.4187], [1.9123, 0.0446, -6.4228], [-9.5616, 9.5662, 0.005], [-9.5616, -0.0029, -2.1379], [-7.6443, 9.5648, -2.1448], [-7.6306, 0.0105, -4.2878], [-7.6093, 1.9274, -6.4188], [-5.7253, -0.0075, -6.4142], [-1.9161, 5.7305, -8.5176], [-1.9047, -3.8185, -10.6874], [-0.0049, 5.7273, -10.7012], [-5.7332, 1.9068, -0.0036], [-5.7368, 3.8299, -2.1289], [-3.8247, 1.9263, -2.1443], [-3.8246, 3.9248, -4.3129], [-3.8247, 6.8463, -5.4419], [-1.9638, 3.9059, -6.4096], [1.9123, 5.7147, -8.567], [1.9123, -3.8358, -10.714], [3.8296, 5.7273, -10.7012], [-1.9161, 1.9068, -0.0037], [-1.9126, 3.8299, -2.129], [-0.0071, 1.8997, -2.1332], [0.0308, 3.7902, -4.271], [0.038, 5.7006, -6.4138], [1.9124, 3.7846, -6.4231], [-5.7331, 5.7305, -8.5176], [-5.7446, -3.8186, -10.6874], [-3.8246, 5.7419, -10.6798], [-9.5617, 1.9028, 0.015], [-9.5616, 3.7987, -2.1241], [-7.6422, 1.8997, -2.1331], [-7.6802, 3.79, -4.271], [-7.6873, 5.7005, -6.4138], [-5.6855, 3.9061, -6.4097], [-1.8983, -1.9087, -8.5487], [-1.9035, -0.0132, -10.6928], [0.0084, -1.9118, -10.71], [-5.737, 5.7375, -0.0144], [-5.7446, 7.6327, -2.1569], [-3.8246, 5.7582, -2.1682], [1.9123, -1.9031, -8.5849], [1.9123, 0.0064, -10.7159], [3.8163, -1.9118, -10.71], [-1.9123, 5.7374, -0.0144], [-1.9048, 7.6327, -2.1568], [0.0309, 5.7267, -2.115], [-5.7511, -1.9087, -8.5487], [-5.7458, -0.0132, -10.6928], [-3.8247, -1.9138, -10.7005], [-9.5617, 5.7297, 0.0131], [-9.5615, 7.6613, -2.1244], [-7.6802, 5.7267, -2.1149], [-1.9061, 1.914, -8.5416], [-1.9175, 3.8221, -10.6943], [-0.0035, 1.9135, -10.7073], [1.9123, 1.9206, -8.5727], [1.9123, 3.821, -10.7128], [3.8282, 1.9135, -10.7073], [-5.7431, 1.914, -8.5416], [-5.7318, 3.8221, -10.6943], [-3.8246, 1.8969, -10.6978], [-3.8246, -3.8137, -8.5211], [0.0348, -3.8361, -8.5818], [3.7899, -3.8362, -8.5818], [-5.7254, -1.9552, -4.3044], [-3.8246, -0.0125, -8.5409], [-1.9239, -1.9551, -4.3043], [0.0185, 0.012, -8.5707], [1.9124, -1.8929, -4.2841], [3.8062, 0.012, -8.5707], [-7.6483, -0.0028, 0.0033], [-5.7165, 1.9485, -4.2703], [-3.8246, 3.808, -8.5693], [-3.8247, -0.0073, -0.0039], [-1.9328, 1.9483, -4.2703], [-0.0026, 3.8175, -8.5599], [-0.0011, -0.0028, 0.0032], [1.9124, 1.8857, -4.2761], [3.8273, 3.8175, -8.5599], [-7.6485, 3.8138, 0.0037], [-5.862, 5.7039, -4.2285], [-3.8247, 3.824, 0.0017], [-1.7876, 5.704, -4.2284], [-0.0008, 3.8138, 0.0037], [1.9127, 5.7236, -4.2716], [-7.6546, 7.6502, 0.008], [-3.8247, 7.6443, -0.0118], [0.0053, 7.6502, 0.008], [-3.8247, -1.993, -6.4038]]}}}}, "for reference, copper's vacancy, calculated alike": {"migration barrier, eV": {"r²SCAN": 0.81, "PBEsol": 0.82, "RPBE": 0.69}, "activation energy, with its formation, eV": {"r²SCAN": 1.96, "PBEsol": 2.07, "RPBE": 1.68}}, "doubts": ["Some of these results are doubtful; see the notes after them."], "notes_on_the_results": {"doubts": ["The search found other magnetic states, lower by up to 0.19 eV in r²SCAN and 0.05 eV in RPBE. Their energies are used, but their structures weren't relaxed again. r²SCAN tends to overstate metals' magnetism."]}, "run_times": ["r²SCAN relaxation of the crystal, and its stresses in each functional, in our DFT code (4 atoms): 47 s on 16 vCPUs (AMD EPYC).", "r²SCAN relaxation in our DFT code, 8 runs (107 to 108 atoms): 7 to 59 s each on 16 vCPUs (AMD EPYC).", "r²SCAN single point, with a search for lower electronic states, in our DFT code (108 atoms): 166 s on 16 vCPUs (AMD EPYC).", "PBEsol single point, with a search for lower electronic states, in our DFT code, 22 runs (107 to 108 atoms): 12 to 34 s each on one H200.", "RPBE single point, with a search for lower electronic states, in our DFT code, 22 runs (107 to 108 atoms): 12 to 28 s each on one H200.", "r²SCAN vibrations in our DFT code, 5 runs (107 to 108 atoms): 11 to 224 s each on one H200.", "search for forms and paths on a learned potential (107 atoms): 876 s on 16 vCPUs (Intel Xeon).", "r²SCAN single points on proposed structures in our DFT code, 7 runs (107 atoms): 125 to 193 s each on 16 vCPUs (AMD EPYC).", "r²SCAN climbing-image elastic band in our DFT code, 6 runs (107 atoms): 187 to 241 s each on 16 vCPUs (AMD EPYC).", "r²SCAN relaxation in our DFT code, 4 runs (107 atoms): 8 to 12 s each on one H200.", "r²SCAN climbing-image elastic band in our DFT code, 4 runs (107 atoms): 16 to 24 s each on one H200.", "r²SCAN single point, with a search for lower electronic states, in our DFT code, 21 runs (107 atoms): 21 to 43 s each on one H200."]}